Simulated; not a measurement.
{"formula": "MnFe2Rh3", "space_group": "P4/mmm", "property": "magnetocrystalline anisotropy and orbital moments", "method": {"name": "r²SCAN with spin–orbit coupling, in the projected form, by second variation, summed by tetrahedra", "program": "dft", "known_error": "On 20 ferromagnetic metals in our tests, given their measured structures and orders, it had the measured easy direction for 16 and the anisotropy constant within a factor of two for 10, but another order can reverse its sign. r²SCAN has no unique form for spins that can tilt. On 60 random magnets with small cells, in the DFT code but with smearing, older PAW data and coarser k-meshes, the spin–orbit part in its multicollinear form, which we trust less, differed from the projected form's by a median of 21%, and had the other sign for 6. In the projected form, second variation came within 10% of self-consistent runs for 56 of the 58 of those that had both."}, "notes": ["These values belong to the calculated collinear order, which may well not be the real one, and another order would have others.", "The anisotropy is for 0 K, and includes the dipolar energy. We haven't tested the orbital moments against measurements.", "An element's sites are numbered as they come in the structure.", "The remaining notes are on the crystal's structure and ground state.", "r²SCAN can give a metal moments that are too large, or that the real one lacks, and can choose the wrong order."], "caution": "The crystal's structure or ground state is in some doubt; see the notes after the results.", "structure": {"cell": {"a": 3.01, "c": 9.094}, "sites": [["Mn", "1a", 0, 0, 0], ["Fe", "2g", 0, 0, 0.333], ["Rh", "1d", 0.5, 0.5, 0.5], ["Rh", "2h", 0.5, 0.5, 0.1762]], "relaxed_in": "r²SCAN", "starting_structure": "a guess, made by putting other elements into another crystal's structure, and relaxing or resizing it with learned potentials"}, "values": {"anisotropy_constant_MJ_per_m3": -0.2, "anisotropy_energy_meV_per_magnetic_atom": -0.034, "easy_plane_at_right_angles_to": "c", "direction_is_clear_of_the_k_point_error": true, "field_that_turns_it_out_of_the_plane_T": 0.25, "spin_magnetisation_T": 1.96, "orbital_moments_μB": {"spins along c": {"Mn": 0.014, "Fe": 0.061, "Rh1": 0.072, "Rh2": 0.058}, "spins along a": {"Mn": 0.016, "Fe": 0.062, "Rh1": 0.071, "Rh2": 0.057}}}, "ground_state": {"method": "r²SCAN", "program": "dft", "energy_above_hull_meV_per_atom": 0, "magnetic_order": "ferromagnetic"}, "notes_on_the_results": {"notes": ["Spin–orbit coupling is added to the collinear state by second variation. In r²SCAN the spin moments within atomic spheres are Mn 3.99, Fe 3.49, Rh1 1.13, Rh2 1.01 μB. The magnetic atoms are taken to be those of Mn and Fe.", "The spins lie in the plane at right angles to c. Along c they cost 0.0339 meV per magnetic atom more, so K = −0.198 MJ/m³, to within about 0.028 from the k-points and how they are summed.", "In meV per magnetic atom, the energy along a less that along c is made of −0.0275 from spin–orbit coupling in second variation with smearing, −0.0045 from removing the smearing and −0.0020 from the dipolar fields between the atoms (without a sample's shape). Half the change in each element's spin–orbit energy is Mn −0.0172, Fe −0.0007, Rh −0.0090. That splits what two elements cause together equally between them, and would add up to the first part if second order were exact.", "Orbital moments are means over a site's atoms, projected on orthogonalised (Löwdin) atomic orbitals, in second variation, and positive where parallel to the atom's spin.", "As a magnet it has no easy axis, and so no magnetic hardness.", "The dipolar part is summed over the spin density of the run without spin–orbit coupling. It leaves out each atom's field on itself, taking an atom to be all the points that lie nearest to it. With touching spheres as the atoms, it would be −0.0021 meV per magnetic atom, in place of −0.0020.", "In its projected form, r²SCAN sees the spin density only along the direction that is being tested, so a tilt of the spins away from that direction has no exchange field.", "The finest k-mesh has 11,664 points. The directions' energies are summed on it by tetrahedra, which have no smearing but converge more slowly with the k-mesh. The density, the spin and orbital moments and the elements' shares have a Gaussian smearing of 0.1 eV. The PAW data and the cutoff, of 561 eV, are the defaults of the DFT code.", "The remaining notes are on the crystal's structure and ground state.", "The ground state leaves out spin–orbit coupling, which is strong on Rh, and can change or remove the moments, and with them the order and any gap."]}, "run_times": {"this_property": ["r²SCAN single point (6 atoms, 432 k-points, spin-polarised): 12 s on 4 vCPUs (Intel Xeon).", "NumPy and SciPy, dipolar sum over the spin density: 3 s on 4 vCPUs (Intel Xeon).", "r²SCAN single point with force-theorem magnetic anisotropy, continued from the converged state, 2 runs (6 atoms, 432 k-points, spin-polarised): 99 s (3,456-point k-mesh for the non-self-consistent bands) and 3.1 min (11,664-point k-mesh for the non-self-consistent bands) on 4 vCPUs (Intel Xeon).", "Together these used 20 vCPU-minutes."]}}